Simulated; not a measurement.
{"formula": "Ti2NiSb2", "space_group": "P6_3/mmc", "property": "orbital make-up of the electronic states", "method": {"name": "r²SCAN, with Löwdin's projections of the states", "program": "our DFT code", "known_error": "In our tests on 61 crystals, our DFT code and VASP agreed within 0.05 eV on a centre and 1 point on a share nine times in ten, but another choice of orbitals often changes a share by 10 to 60% of itself, and typically moves a centre by 0.1 eV, or by 0.3 for an early metal's d and 0.7 for a metal's p."}, "notes": ["Our DFT code projects the states on free atoms' orbitals, made orthogonal by Löwdin's method, and our own script averages over energy, so counts and shares are approximate.", "A shell's centre is the mean energy of the middle 80% of its filled states, over all its element's atoms, and its marks are the means around their 10% and 90% points. Its count includes its share of the bonds, so a formally empty shell has one too.", "Energies are from the Fermi level, and states are counted down to −12 eV, or −17 for Ti 3d, Sb 5s and Sb 5p. A shell may have gaps between its marks, so its centre is a mean and needn't be a level. Weight in a distant band can pull a mark far out, and the centre too.", "Densities of states are of both spins, and are converged to about 5%, except beside narrow peaks and in dips. Those at the Fermi level are averaged over about 0.1 eV, so beside a steep edge they take in its tail.", "The rest of the states lies in shells that aren't named, such as most elements' outer s, or in no orbital, as between the atoms. Most metals' empty p shells aren't projected on, so their neighbours' counts and shares take in part of that weight.", "These states are calculated without spin–orbit coupling, which would split Sb 5p."], "caution": "The crystal's structure or ground state is in some doubt; see the notes after the results.", "values": {"filled_shells": {"Ti 3d": {"electrons_per_atom": 3.0, "centre_eV": -2.03, "lower_mark_eV": -5.5, "upper_mark_eV": -0.3}, "Ni 3d": {"electrons_per_atom": 9.0, "centre_eV": -2.39, "lower_mark_eV": -4.1, "upper_mark_eV": -1.1}, "Sb 5s": {"electrons_per_atom": 1.6, "centre_eV": -10.63, "lower_mark_eV": -11.8, "upper_mark_eV": -8.0}, "Sb 5p": {"electrons_per_atom": 3.8, "centre_eV": -4.06, "lower_mark_eV": -6.1, "upper_mark_eV": -1.8}}, "states_at_the_fermi_level_per_eV_per_atom": 0.44, "mean_states_per_eV_per_atom_in_ranges_from_the_fermi_level": {"−1.5 to 0 eV": 0.67, "−0.3 to 0 eV": 0.46, "0 to 0.3 eV": 0.78, "0 to 1.5 eV": 1.25}, "shares_at_the_fermi_level_percent": {"Ti 3d": 79, "Ni 3d": 12, "Sb 5p": 4, "the rest": 4}, "states_at_the_fermi_level_per_eV_per_atom_of_its_element": {"Ti 3d": 0.87, "Ni 3d": 0.26, "Sb 5s": 0.005, "Sb 5p": 0.047}}, "structure": {"cell": {"a": 4.206, "c": 11.986}, "sites": [["Ti", "4f", "1/3", "2/3", 0.6182], ["Ni", "2b", 0, 0, 0.25], ["Sb", "2a", 0, 0, 0], ["Sb", "2c", "1/3", "2/3", 0.25]], "relaxed_in": "r²SCAN", "starting_structure": "a guess, made by putting other elements into a known structure and scaling its cell"}, "ground_state": {"method": "r²SCAN", "program": "our DFT code", "energy_above_hull_meV_per_atom": 168, "magnetic_order": "antiferromagnetic"}, "notes_on_the_results": {"notes": ["Within 1.5 eV of the Fermi level the density of states, per eV and atom and averaged over about 0.1 eV, is highest (1.67) at +0.50 eV. Within 1.5 eV of the Fermi level it is lowest (0.39) at −0.05 eV.", "The remaining notes are on the crystal's structure and ground state.", "Only some starts reach its moments, and DFT often gives such a metal moments that the real one lacks, so this one's may not be real."]}, "run_times": {"this_property": ["Our DFT code, r²SCAN single point with density of states (20 atoms, 135 k-points, 864-point k-mesh for the density of states, spin-polarised): 82 s on 16 vCPUs (AMD EPYC)."]}}